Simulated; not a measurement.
{"formula": "GaAlP2", "space_group": "R3m", "property": "Raman spectrum", "method": {"name": "harmonic modes at Γ, from force constants, Born charges and Raman tensors by perturbation theory in r²SCAN, with Placzek's formula for a powder's areas at 532 nm and 300 K, off resonance", "program": "The DFT code, with our own scripts for the modes, their symmetries and their areas", "known_error": "In our tests on 40 insulators, half of 110 measured Raman lines were met within 1.4%, and nine in ten within 7%; the line of largest area was the one that is measured strongest in 8 of 10 crystals (whose spectra we took from memory), and no efficiency was set against a measured one."}, "notes": ["Strongest means of largest area. Widths aren't calculated, and a narrow line may stand taller.", "Only a few kinds of bond are examined in naming a mode's motion, so it may also stretch others.", "The remaining notes are on the crystal's structure and ground state.", "The gap in r²SCAN is typically 20 to 30% too narrow, by our tests."], "caution": "Some of these results are doubtful; see the notes after them.", "values": {"lines_allowed_by_symmetry": 6, "strongest_line_cm-1": 351, "strongest_line_percent_of_area": 44, "strongest_line_efficiency_1e-9_per_cm_per_sr": 310, "total_efficiency_1e-9_per_cm_per_sr": 720, "lines": [{"frequency_cm-1": 99, "symmetry": "E", "area_percent_of_strongest": 23, "kinetic_energy_and_motion": "P 42%, Al 30%, Ga 28%"}, {"frequency_cm-1": 283, "symmetry": "A1", "area_percent_of_strongest": 14, "kinetic_energy_and_motion": "Ga 53%, Al 24%, P 23%"}, {"frequency_cm-1": 351, "symmetry": "E", "area_percent_of_strongest": 100, "kinetic_energy_and_motion": "P 72%, Ga 28%; stretches Ga–P"}, {"frequency_cm-1": 363, "symmetry": "A1", "area_percent_of_strongest": 58, "kinetic_energy_and_motion": "P 96%; stretches Ga–P"}, {"frequency_cm-1": 432, "symmetry": "A1", "area_percent_of_strongest": 11, "kinetic_energy_and_motion": "Al 58%, P 41%; stretches Al–P"}, {"frequency_cm-1": 442, "symmetry": "E", "area_percent_of_strongest": 24, "kinetic_energy_and_motion": "Al 53%, P 47%; stretches Al–P"}], "optical_modes_by_where_symmetry_allows_them": {"Raman and infrared": "3A1 + 3E"}, "mean_electronic_permittivity": 8.34}, "structure": {"cell": {"a": 3.866, "c": 18.936}, "sites": [["Ga", "3a", 0, 0, 0], ["Al", "3a", 0, 0, 0.4997], ["P", "3a", 0, 0, 0.125], ["P", "3a", 0, 0, 0.6249]], "relaxed_in": "r²SCAN", "starting_structure": "a guess, made by putting other elements into another crystal's structure, and relaxing or resizing it with learned potentials"}, "ground_state": {"method": "r²SCAN", "program": "dft", "energy_above_hull_meV_per_atom": 3, "magnetic_order": "none"}, "notes_on_the_results": {"notes": ["With a least direct gap of only 2.29 eV in r²SCAN, the Raman strengths are rough, and in our test a gap of 1.2 eV gave ZnO the wrong strongest line. They grow fast as a gap narrows, so any error in the gap shows in them, and a laser of 2.33 eV that is near the real gap, or above it, gives other strengths, by resonance.", "Polar modes are given at their transverse frequencies, with only the Raman area that is scattered within about 15 cm⁻¹ of those. Their longitudinal and oblique waves scatter at other frequencies, up to 475 cm⁻¹, and are left out of the lines, the total and the shares.", "A separate calculation of its harmonic spectrum, by frozen waves, found no imaginary mode at its own wavevectors."]}, "run_times": {"this_property": ["r²SCAN DFPT Γ-point phonons, permittivity and Born charges with their ground state (4 atoms, 196 k-points, further k-points of its own for the field's response): 23 s on 4 vCPUs (AMD EPYC).", "r²SCAN DFPT Raman tensors and χ⁽²⁾ with their ground state (4 atoms, 6×6×6 k-mesh, 12×12×12 k-mesh for the density and further k-points of its own for the field's response): 33 s on 16 vCPUs (AMD EPYC).", "Together these used 10 vCPU-minutes."]}}